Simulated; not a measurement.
{"formula": "CaAuZn5", "space_group": "Pnma", "property": "plasma frequency and Fermi velocity", "method": {"name": "r²SCAN", "program": "The DFT code and BoltzTraP2 26.3.1", "known_error": "In our tests on 28 metals, its plasma frequencies missed the measured ones by 13% in the median and were mostly too high, most of all in the magnets Fe and FeSn, at 1.7 and 2.6 times the measured."}, "notes": ["BoltzTraP2 interpolated the bands from 1443 irreducible k-points. The sums over the Fermi surface are at 300 K, without spin–orbit coupling. The plasma frequency is Drude's, unscreened. All electrons are taken to have one mean free path λ, which isn't calculated. Correlations that make electrons heavier are left out."], "structure": {"cell": {"a": 8.337, "b": 5.134, "c": 10.724}, "sites": [["Ca", "4c", 0.2374, 0.25, 0.0635], ["Au", "4c", 0.3619, 0.25, 0.3639], ["Zn", "4c", 0.0902, 0.25, 0.5167], ["Zn", "4c", 0.1913, 0.25, 0.7518], ["Zn", "4c", 0.4447, 0.25, 0.5993], ["Zn", "8d", 0.06, 0.0082, 0.3114]], "relaxed_in": "r²SCAN", "starting_structure": "a guess, made by putting other elements into another crystal's structure, and relaxing or resizing it with learned potentials"}, "values": {"plasma_frequency_eV": 2.79, "rms_fermi_velocity_1e5_m_per_s": 5.51, "resistivity_times_mean_free_path_1e-16_ohm_m2": 37.9, "lowest_plasma_frequency_eV": 2.48, "highest_plasma_frequency_eV": 3.11, "resistivity_times_mean_free_path_along_best_axis_1e-16_ohm_m2": 31.4, "resistivity_times_mean_free_path_along_worst_axis_1e-16_ohm_m2": 46.9}, "ground_state": {"method": "r²SCAN", "program": "dft", "energy_above_hull_meV_per_atom": 11, "magnetic_order": "none"}, "notes_on_the_results": {"notes": ["The plasma frequency is 3.11 eV along a, 2.76 along b and 2.48 along c, with a root mean square of 2.79. On their own k-mesh, these sums have 0.16 states per eV and atom at the Fermi level.", "The resistivity times λ is 31.4 × 10⁻¹⁶ Ω m² along a, 38.5 along b and 46.9 along c, with a harmonic mean of 37.9."]}, "run_times": {"this_property": ["r²SCAN single point with band energies, 10 runs (28 atoms, 96 k-points): from 42 s (bands at 40 k-points) to 2.9 min (bands at 721 k-points) on 16 vCPUs (Intel Xeon), summing to 20 min.", "BoltzTraP2, band interpolation and Boltzmann transport, 5 runs (28 atoms): from 2 s (6 bands, 40 irreducible k-points) to 12 s (8 bands, 1,443 irreducible k-points) on 4 vCPUs (AMD EPYC), summing to 26 s.", "Together these used 5.5 vCPU-hours."]}}